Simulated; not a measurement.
{"property": "local vibrational modes of a defect", "host": "diamond", "formula": "C", "defect": "an interstitial C paired with an interstitial H", "symbol": "C_i–H_i", "charge": "-1", "space_group_of_the_host": "Fd-3m", "series": ["Local modes of an interstitial H paired with another defect, in diamond", "Local modes of C_i–H_i in diamond, by charge", "Local modes of C_i–H_i(-1) across hosts"], "method": "Every value is calculated by DFT, and not measured, in the plane-wave PAW program VASP 6.6.1, and is in the meta-GGA r²SCAN unless it's under another method's name. The cell has 96 sites, on the lattice of r²SCAN in our DFT code, with one mean-value k-point, a cutoff of 500 eV and the PAW files C_GW_new and H_GW. Its charge has a uniform background, and its forces no correction for that. Each run began with a rough one in PBEsol, from neutral atoms, whose mismatch in charge can set off a BRMIX warning there. The form and spin that it starts from were the lowest at this charge in HSE06, in a search of many sites, shapes and spins in our DFT code, on an earlier build, in which this charge is stable for some Fermi levels. That leaves out states whose carrier spreads into the host's bands. Such a search misses a lower form in about 4% of cases. r²SCAN relaxed that start, and moved each light atom (H#2 and C#1) by ±0.02 Å along three axes. The other force constants began as the perfect supercell's in r²SCAN, with guessed springs for new bonds. Those that a local mode needs were then calculated, by further moves along it, until at least 95% of it lay along calculated moves. That analysis is by our own code. To compare methods, the screened hybrid HSE06 and the GGAs PBEsol and RPBE were each set to relax the defect in that cell, and to move it there along the highest of those modes, up to three (only the highest of a degenerate set), allowing for a small change in their shape. All keep that one lattice. Each method's own would change its values. A stretch's anharmonic levels solve Schrödinger's equation on r²SCAN's curve along that mode alone. That leaves out its coupling to bends, rotation and the neighbours' own motion, which matters most for H between two atoms or in a strong hydrogen bond. There is no dispersion term, spin–orbit coupling, temperature or zero-point expansion of the lattice.", "lab_check": "For modes of H, r²SCAN passed a check against 43 measured lines, mostly stretches, in Si, Ge, III–V and II–VI compounds and oxides. Taking the anharmonic fundamental where one is given, it was 3.3% off on average and 12% at worst, and its changes between defects in one host were 15% off, with the right sign in all 61 that were over 3%. Ten of those stretches have only a harmonic value, which was 5% too high on average. With the same anharmonic shifts, HSE06 was about 4% off (mostly too high), PBEsol 6% (mostly too low) and RPBE 3%. For modes of heavier atoms, r²SCAN passed a check against 45 measured lines in semiconductors, with none in an oxide. It found no mode for one. Its harmonic values of the rest were 2.0% off on average and 9% at worst, and its changes between defects in one host were 8% off, with the right sign in 269 of the 270 that were over 3%. HSE06 was about 2% off, and PBEsol and RPBE 3 to 4% too low. Over both H and heavier atoms, 45 isotope shifts were 4.6% off. Most of the measured lines were read in abstracts, reviews and tables, and no mode in a gap of the host's bands was among them.", "known_error": "In 95 defects in oxides, nitrides and other crystals with wide gaps, a cell of about twice this size changed local modes by 0.5% on average and 2.6% at most, but for one that relaxed otherwise. A 2×2×2 k-mesh changed those of about 120 defects by 0.2% on average and 3% at most. Harder PAW files at 950 eV changed 115 defects' modes by 0.5% on average and 7% at most. Moving every atom changed three defects' by at most 0.2%. A mode near a band's edge can count as local in one cell and not in another, and one can be missed if it's weakly localised, above all in a gap, or if it lies mostly on a displaced neighbour. Under 1,000 cm⁻¹ HSE06's values, which come from its forces, are now and then rough. ", "definitions": "A local mode here lies outside the perfect crystal's phonon bands (over 1% above their top, or in a gap and 2.5% clear of them), and has at least 30% of its kinetic energy on the light atoms and their neighbours. The defect's other atoms may have modes of their own, which are given apart, and only where they were calculated and lie over 2% above the bands. The point group is that of the atoms within about 3 Å of the defect, to 0.05 Å. Modes that it makes degenerate are given as one, at their mean, since the cell's shape and its k-points can split them, and can lower the point group too. Wavenumbers are harmonic unless they're called anharmonic, and are for each element's commonest isotope. Whether a mode shows in infrared absorption or Raman scattering isn't calculated. A light atom's force constants and own wavenumbers are with every other atom held, along its three principal axes, and aren't lines of a spectrum. Its quartiles are those of the wavenumbers among which its kinetic energy along that axis is shared once all atoms move. Inside the host's bands these are rough, since they rest mostly on the perfect crystal's force constants, and are no sharp lines. A small v is a vacancy.", "structure_in_r²SCAN": {"shape": "One H lies between the sites, with 1 C at 1.01 Å. One C lies 0.68 Å from a 4-fold site of C, with 1 H at 1.01 Å and 3 C at 1.31 to 1.44 Å. Those two atoms are 1.01 Å apart. Of the host's other atoms, these have drawn apart: C–C from 1.54 to 2.22 Å and C–C from 1.54 to 2.25 Å.", "point_group": "Cs", "atoms_Å": {"C#1": "0.000 0.000 0.000", "H#2": "-0.717 0.066 -0.711", "C#3": "0.119 -1.304 0.081", "C#4": "-0.812 0.492 1.076", "C#5": "1.081 0.485 -0.815", "C#6": "1.043 -1.742 1.028", "C#7": "1.952 1.228 0.105", "C#8": "0.111 1.228 1.945", "C#9": "-0.815 -1.817 -0.830"}, "largest_force_left_eV/Å": 0.004}, "electrons_in_r²SCAN": {"net_spin_μB": 0, "least_gap_within_one_spin_at_the_k_point_eV": 1.44, "energies_of_other_net_spins_above_it_unrelaxed_eV": {"2 μB": 1.37}}, "top_of_the_host's_phonon_bands_in_r²SCAN": "1349 cm⁻¹, from the force constants of a perfect cell of 216 sites.", "local_modes": [{"r²SCAN_wavenumber_cm⁻¹": 3796, "degeneracy": 1, "lies": "181% above the host's phonon bands", "motion": "It mainly stretches C#1–H#2.", "shares_of_its_kinetic_energy": {"H#2": 0.94, "C#1": 0.06}, "moves_for_a_longest_of_1": {"C#1": "0.05 -0.01 0.05", "H#2": "-0.71 0.05 -0.71"}, "changes_of_bonds_with_those_moves": {"C#1–H#2": 1.07}, "direction_of_H#2's_move": "3° from a ⟨110⟩ direction", "isotopes_in_r²SCAN": [{"change": "D in place of H at H#2", "wavenumber_cm⁻¹": 2770, "shift_cm⁻¹": -1025.8, "ratio_of_H's_to_D's": 1.37}, {"change": "¹³C in place of ¹²C at C#1", "wavenumber_cm⁻¹": 3787, "shift_cm⁻¹": -8.8}], "anharmonic_in_r²SCAN": {"fundamental_cm⁻¹": 3696, "change_from_the_harmonic_%": -2.6, "first_overtone_cm⁻¹": 7292, "fundamental_with_D_cm⁻¹": 2717, "ratio_of_H's_to_D's": 1.36, "change_in_C#1–H#2_in_Å_and_energy_in_eV": ["-0.249 2.589", "-0.124 0.488", "0.000 0.000", "0.124 0.305", "0.249 0.996", "0.373 1.856"]}, "by_method_cm⁻¹": {"r²SCAN": 3796, "HSE06": 3826, "PBEsol": 3649, "RPBE": 3708}, "methods'_range_as_%_of_their_mean": 4.7}, {"r²SCAN_wavenumber_cm⁻¹": 1886, "degeneracy": 1, "lies": "40% above the host's phonon bands", "shares_of_its_kinetic_energy": {"C#3": 0.53, "C#1": 0.35, "H#2": 0.1, "C#6": 0.02}, "moves_for_a_longest_of_1": {"C#1": "-0.03 0.55 -0.02", "H#2": "-0.09 0.99 0.07", "C#3": "0.13 -0.66 0.13", "C#6": "-0.08 0.06 -0.09"}, "changes_of_bonds_with_those_moves": {"C#1–C#3": 1.23, "C#1–C#4": -0.22, "C#1–C#5": -0.18}, "direction_of_C#1's_move": "4° from a ⟨100⟩ direction", "isotopes_in_r²SCAN": [{"change": "D in place of H at H#2", "wavenumber_cm⁻¹": 1878, "shift_cm⁻¹": -8.7, "ratio_of_H's_to_D's": 1.005}, {"change": "¹³C in place of ¹²C at C#1", "wavenumber_cm⁻¹": 1863, "shift_cm⁻¹": -23.1}, {"change": "¹³C in place of ¹²C at C#3", "wavenumber_cm⁻¹": 1850, "shift_cm⁻¹": -36.6}], "by_method_cm⁻¹": {"r²SCAN": 1886, "HSE06": 1892, "PBEsol": 1845, "RPBE": 1853}, "methods'_range_as_%_of_their_mean": 2.5}, {"r²SCAN_wavenumber_cm⁻¹": 1803, "degeneracy": 1, "lies": "34% above the host's phonon bands", "motion": "H#2 moves across its bond to C#1: a bend, or wag.", "shares_of_its_kinetic_energy": {"H#2": 0.76, "C#3": 0.1, "C#1": 0.07, "C#9": 0.03}, "moves_for_a_longest_of_1": {"C#1": "-0.01 0.09 -0.01", "H#2": "0.09 -0.98 -0.19", "C#3": "-0.05 -0.08 -0.05", "C#9": "0.02 0.05 0.02"}, "changes_of_bonds_with_those_moves": {"C#1–C#3": 0.16}, "direction_of_H#2's_move": "12° from a ⟨100⟩ direction", "isotopes_in_r²SCAN": [{"change": "D in place of H at H#2", "no_value": "It then mixes with other modes, or no longer counts as local."}, {"change": "¹³C in place of ¹²C at C#1", "wavenumber_cm⁻¹": 1796, "shift_cm⁻¹": -6.6}, {"change": "¹³C in place of ¹²C at C#3", "wavenumber_cm⁻¹": 1795, "shift_cm⁻¹": -8.2}], "by_method_cm⁻¹": {"r²SCAN": 1803, "HSE06": 1803, "PBEsol": 1738, "RPBE": 1760}, "methods'_range_as_%_of_their_mean": 3.7}, {"r²SCAN_wavenumber_cm⁻¹": 1738, "degeneracy": 1, "lies": "29% above the host's phonon bands", "motion": "H#2 moves across its bond to C#1: a bend, or wag.", "shares_of_its_kinetic_energy": {"H#2": 0.88, "C#5": 0.04, "C#4": 0.03}, "moves_for_a_longest_of_1": {"H#2": "-0.70 -0.18 0.69", "C#4": "-0.02 -0.01 -0.05", "C#5": "0.06 0.01 0.02"}, "direction_of_H#2's_move": "10° from a ⟨110⟩ direction", "isotopes_in_r²SCAN": [{"change": "D in place of H at H#2", "no_value": "It then mixes with other modes, or no longer counts as local."}]}, {"r²SCAN_wavenumber_cm⁻¹": 1592, "degeneracy": 1, "lies": "18% above the host's phonon bands", "motion": "It's mostly a motion of other atoms, with under a tenth of its kinetic energy on H#2 and C#1.", "shares_of_its_kinetic_energy": {"C#3": 0.53, "C#6": 0.2, "C#9": 0.15, "H#2": 0.07}, "moves_for_a_longest_of_1": {"C#1": "0.04 0.07 0.03", "H#2": "0.06 1.00 0.03", "C#3": "-0.54 -0.10 -0.54", "C#4": "-0.03 0.01 -0.07", "C#5": "-0.08 0.01 -0.03", "C#6": "0.30 -0.15 0.33", "C#9": "0.28 0.13 0.28"}, "isotopes_in_r²SCAN": [{"change": "D in place of H at H#2", "no_value": "It then mixes with other modes, or no longer counts as local."}, {"change": "¹³C in place of ¹²C at C#3", "wavenumber_cm⁻¹": 1558, "shift_cm⁻¹": -33.3}]}, {"r²SCAN_wavenumber_cm⁻¹": 1482, "degeneracy": 1, "lies": "10% above the host's phonon bands", "motion": "C#1 moves to and fro between C#4 and C#5, lengthening one distance as it shortens the other: an asymmetric stretch.", "shares_of_its_kinetic_energy": {"C#1": 0.52, "C#4": 0.22, "C#5": 0.2}, "moves_for_a_longest_of_1": {"C#1": "0.70 0.01 -0.71", "H#2": "-0.46 0.00 0.45", "C#4": "-0.31 0.23 0.52", "C#5": "-0.48 -0.22 0.34", "C#7": "0.05 0.02 -0.04", "C#8": "0.02 -0.05 -0.08", "C#9": "0.05 0.00 -0.05"}, "changes_of_bonds_with_those_moves": {"C#1–C#4": 1.57, "C#1–C#5": -1.56}, "direction_of_C#1's_move": "1° from a ⟨110⟩ direction", "isotopes_in_r²SCAN": [{"change": "¹³C in place of ¹²C at C#1", "wavenumber_cm⁻¹": 1453, "shift_cm⁻¹": -29.0}]}, {"r²SCAN_wavenumber_cm⁻¹": 1395, "degeneracy": 1, "lies": "3% above the host's phonon bands", "motion": "It's mostly a motion of other atoms, with under a tenth of its kinetic energy on H#2 and C#1.", "shares_of_its_kinetic_energy": {"C#8": 0.22, "C#4": 0.21, "C#5": 0.15, "C#7": 0.12}, "moves_for_a_longest_of_1": {"C#1": "-0.13 -0.23 -0.03", "H#2": "0.01 0.83 0.03", "C#3": "-0.05 -0.15 -0.05", "C#4": "0.46 0.50 0.71", "C#5": "0.66 0.38 0.33", "C#7": "-0.46 -0.45 -0.37", "C#8": "-0.41 -0.62 -0.66", "C#9": "0.10 0.02 0.13"}, "changes_of_bonds_with_those_moves": {"C#1–C#4": 0.47, "C#1–C#5": 0.6}}], "modes_above_the_bands_on_the_defect's_other_atoms": [{"r²SCAN_wavenumber_cm⁻¹": 1387, "atom_with_the_largest_share": "C (28%), 3.2 Å from the nearest light atom, with C at 1.48 Å, C at 1.50 Å, C at 1.54 Å and C at 1.55 Å"}], "light_atoms_in_r²SCAN": [{"atom": "H#2", "neighbours_Å": {"C#1": 1.012}, "principal_axes": [{"axis": "-0.71 0.05 -0.71", "force_constant_eV/Å²": 50.3, "own_wavenumber_cm⁻¹": 3685, "quartiles_cm⁻¹": [3800, 3800, 3800]}, {"axis": "-0.09 0.98 0.16", "force_constant_eV/Å²": 11.4, "own_wavenumber_cm⁻¹": 1756, "quartiles_cm⁻¹": [1800, 1800, 1800]}, {"axis": "0.70 0.18 -0.69", "force_constant_eV/Å²": 10.4, "own_wavenumber_cm⁻¹": 1679, "quartiles_cm⁻¹": [1740, 1740, 1740]}], "harmonic_zero_point_energy_saved_by_D_meV": 127}, {"atom": "C#1", "neighbours_Å": {"H#2": 1.012, "C#3": 1.312, "C#4": 1.435, "C#5": 1.438}, "principal_axes": [{"axis": "-0.20 0.96 -0.18", "force_constant_eV/Å²": 89.8, "own_wavenumber_cm⁻¹": 1426, "quartiles_cm⁻¹": [750, 1340, 1890]}, {"axis": "-0.68 -0.26 -0.68", "force_constant_eV/Å²": 70.8, "own_wavenumber_cm⁻¹": 1267, "quartiles_cm⁻¹": [750, 920, 1080]}, {"axis": "0.70 0.02 -0.71", "force_constant_eV/Å²": 63.5, "own_wavenumber_cm⁻¹": 1200, "quartiles_cm⁻¹": [670, 1480, 1480]}]}], "bonds_by_method_Å": {"C#1–H#2": {"r²SCAN": 1.012, "HSE06": 1.014, "PBEsol": 1.029, "RPBE": 1.021}}, "host_crystal": {"primitive_cell_Å": ["0.0000 1.7799 -1.7799", "-1.7799 -1.7799 0.0000", "0.0000 1.7799 1.7799"], "supercell_matrices": {"96 sites": [[2, 4, 4], [0, 4, 1], [-2, 0, 3]]}}, "run_times": ["r²SCAN relaxation, force constants and local modes, in VASP, in the small cell (98 atoms): 3,975 s on 16 vCPUs (AMD EPYC).", "HSE06 relaxation and displacements, in VASP, in the small cell (98 atoms): 1,455 s on 16 vCPUs (AMD EPYC).", "PBEsol relaxation and displacements, in VASP, in the small cell (98 atoms): 389 s on 16 vCPUs (AMD EPYC).", "RPBE relaxation and displacements, in VASP, in the small cell (98 atoms): 224 s on 16 vCPUs (AMD EPYC).", "r²SCAN single point at another spin, in VASP, in the small cell (98 atoms): 85 s on 16 vCPUs (AMD EPYC)."]}